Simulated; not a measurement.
{"material": "P6₃/m Nb₃Te₄(10-10) on Pn-3m Cu₂O(110)", "family": "metals on semiconductors and insulators", "design": {"substrate": "Cu2O", "film": "Nb3Te4", "fit": 1}, "method": "One abrupt interface between two stoichiometric slabs in vacuum, at 0 K, with the film strained to the substrate. Indices are on the axes of each space group's standard setting. Each crystal was relaxed beforehand in r²SCAN+rVV10 in VASP. The learned potential PET-MAD ranked its faces and endings, and with D3 chose the arrangement, and but for magnetic metals and some other magnets set the film's thinning and inner displacements and each slab's far face, which DFT holds as they are. r²SCAN+rVV10 in our DFT code (PAW, 480 eV, dipole correction) relaxed up to 6 Å on each side of the interface, and the same atoms of each slab alone, for up to three pairs of endings. The values are those of the pair with the highest work of separation less the cost of its two cuts, which is the potential's less what the bare slabs gain in DFT. That pair's bare substrate is then looked up in a table, made once beforehand, of the slabs that this library's calculations relaxed for the same cut of that face. The lowest in the same cell and on the same k-mesh is taken, unless one on another mesh, or in a smaller cell that tiles this one, is clearly lower. Any with more paired anions is passed over. The table's slab is run as it stands, in this cell and on this k-mesh, and here it's 0.23 J/m² lower than the search's own. So the work of separation, the substrate's bare levels and the dipole are that slab's. The bare film is the search's own, and may not be its lowest. The field that carries the joined cell's band edges to the interface is still fitted with the search's own slab. Band edges are those of the unstrained bulk crystals in HSE06, plus any spin–orbit shift, lined up by the atoms' potentials in each slab's middle, and followed to the interface along any field there. The spin–orbit shifts of Cu₂O are from r²SCAN in VASP.", "check_against_measurements": {"summary": "The barriers were compared with published measurements on 249 pairs, whatever face was measured and with a pair's two barriers related by its measured gap, and were 0.45 eV off for electrons and 0.53 for holes (root mean square), with the largest misses on wide gaps. Their differences between two substrates under one metal beat predicting none, though for electrons only narrowly without the gaps of over 5 eV, but those between two metals on one substrate didn't: they were 0.44 eV off against 0.38, though 70% of those measured at 0.2 eV or more had the right sign. The works were compared with those of 62 pairs, mostly from liquid drops on ceramics or glass and then raised by 28% (the median by which the solid metals' calculated surface energies exceed their liquids' measured surface tensions), and were 0.76 J/m² too high on average, most of all on nitrides, SiC and diamond, and their differences were worse than predicting none (1.04 against 0.54 J/m²). The dipole is unchecked. Where two metals' barriers were calculated to differ by 0.65 eV or more, the measured difference was typically a third of that, so a ranking of metals is the calculation's, and may not hold in real contacts. The 25 electron barriers that were calculated at 0.6 eV or less, with 1.5 eV or more for holes, were 0.5 eV too low on average. About a fifth of the library was added after this comparison: most of its magnets, ordered alloys and semimetals, every crystal of over 24 atoms, and those with Pr, Nd or a noble gas. Eleven electron barriers with those metals, seven of them Cr's, were then 0.77 eV off, or 0.43 without Cr on BN, which was 2.2 eV too low. Three more were stopped unfinished.", "properties": {"electron barrier": {"bar": "missed, with an error in a change of substrate of 0.63 eV, against a bar of 0.40 and 1.31 for predicting no change", "least_change_taken_as_resolved": "0.65 eV"}, "hole barrier": {"bar": "missed, with an error in a change of substrate of 0.80 eV, against a bar of 0.40 and 1.71 for predicting no change", "least_change_taken_as_resolved": "0.8 eV"}}, "failed": {"a barrier's change between two metals on one substrate": "an error of 0.44 eV, against a bar of 0.40 and 0.38 for predicting no change", "work of separation": "an error in a change of 1.04 J/m², against a bar of 0.45 and 0.54 for predicting no change"}}, "known_limit": "Against measurements of liquid metals on crystals with a gap, this method's works of separation did worse than predicting no change. They are those of ideal, clean faces, and can be many times the measured ones, above all on diamond, SiC and nitrides.", "warnings": ["Nothing tests how far the two crystals would react in time, or whether this interface could be grown. Other faces, endings or oxygen contents can give very different values."], "caution": "Some of these results are doubtful; see the notes after them.", "substrate": {"formula": "Cu2O", "space_group": "Pn-3m", "lattice_lengths_A": [4.24, 4.24, 4.24], "face": "(110)", "cells_in_the_ending": 1, "outer_planes_before_relaxing": "Cu, Cu₂O₂ at 1.5 Å, Cu₂ at 3.0 Å (the cut goes through a plane of Cu₂, and leaves it partly filled, with Cu)", "on_the_relaxed_bare_face": "each element's outermost atom lies at a depth of 0.0 Å for O and 0.4 Å for Cu", "hse06_gap_eV": 1.95, "r2scan_rvv10_gap_without_spin_orbit_coupling_eV": 0.79, "spin_orbit_coupling_included": true, "bare_ionisation_energy_eV": null, "bare_electron_affinity_eV": null}, "film": {"formula": "Nb3Te4", "space_group": "P6_3/m", "lattice_lengths_A": [10.752, 10.752, 3.648], "face": "(10-10)", "cells_in_the_ending": 1, "outer_planes_before_relaxing": "Nb, Te at 0.3 Å, Te at 1.5 Å, Nb at 1.9 Å", "on_the_relaxed_bare_face": "each element's outermost atom lies at a depth of 0.0 Å for Nb and 0.0 Å for Te", "note": "The lattice lengths are the unstrained crystal's, and the bare levels the strained film's.", "bare_work_function_eV": 3.67}, "fit": "2 cells of Nb₃Te₄(10-10) on 3 of Cu₂O(110), with [0001] along [1-11], in 76.3 Å² and 200 atoms; the film is strained by +0.7% and −3.4% in the plane and +1.1% along its normal", "values": {"electron_barrier_eV": 0.56, "hole_barrier_eV": 1.4, "work_of_separation_J_per_m2": 1.48, "shortest_distance_across_A": 2.04, "interface_dipole_eV": null}, "standard_errors": {}, "definitions": {"electron_barrier_eV": "The substrate's conduction edge less the Fermi level.", "hole_barrier_eV": "The Fermi level less the substrate's valence edge.", "work_of_separation_J_per_m2": "The energy to part the interface into two relaxed slabs, with the film still strained.", "shortest_distance_across_A": "The shortest distance between an atom of the substrate and one of the film.", "interface_dipole_eV": "How far joining raises the film's levels against the substrate's, from where a common vacuum level puts them."}, "search": ["the learned potential PET-MAD, with D3's dispersion, relaxed 64 placings of 2 pairs of endings, and has a work of separation of 1.81 J/m² for this one, against its own bare slabs", "Cu₂O ends, before relaxing and in one cell of its face, in Cu, Cu₂O₂ at 1.5 Å, Cu₂ at 3.0 Å (the cut goes through a plane of Cu₂, and leaves it partly filled, with Cu)", "Nb₃Te₄ ends, before relaxing and in one cell of its face, in Nb, Te at 0.3 Å, Te at 1.5 Å, Nb at 1.9 Å"], "other_endings": ["with Nb₃Te₄ ending in Te, Te₂ at 0.6 Å, Nb at 1.1 Å, Nb₂ at 2.1 Å, the search's own cells rank 0.65 J/m² behind in the same DFT, and that pair was taken no further"], "bonding": "shortest distance across 2.04 Å (Nb–O, the film's atom first); contacts within 1.17 times their covalent radii and 0.7 Å of both atoms' shortest: Nb–O 2.6 per nm² at 2.04–2.18 Å, Te–Cu 6.6 per nm² at 2.46–3.10 Å, Nb–Cu 6.6 per nm² at 2.63–2.80 Å", "structure": {"cell_A": [[4.24, 5.996, 0.0], [-8.48, 5.996, 0.0], [0.0, 0.0, 56.0]], "symbols": "Cu Cu Cu O O Cu Cu Cu Cu O O Cu Cu Cu Cu O O Cu Cu Cu Cu O O Cu Cu Cu Cu O O Cu Cu Cu Cu O O Cu Cu Cu Cu O O Cu Cu Cu Cu O O Cu Cu Cu Cu O O Cu Cu Cu Cu O O Cu Cu Cu Cu O O Cu Cu Cu Cu O O Cu Cu Cu Cu O O Cu Cu Cu Cu O O Cu Cu Cu Cu O O Cu Cu Cu Cu O O Cu Cu Cu Cu O O Cu Cu Cu Cu O O Cu Cu Cu Cu O O Cu Cu Cu Cu O O Cu Cu Cu Cu O O Cu Cu Cu Cu O O Cu Cu Cu Cu O O Cu Cu Cu Cu O O Cu Te Te Te Nb Nb Nb Nb Te Te Te Nb Te Te Nb Te Te Te Nb Nb Nb Nb Te Te Te Nb Te Te Nb Te Te Te Nb Nb Nb Nb Te Te Te Nb Te Te Nb Te Te Te Nb Nb Nb Nb Te Te Te Nb Te Te Nb", "substrate_atoms": 144, "positions_from_the_learned_potential_A": [[-2.42, 9.0, 7.58], [-5.12, 4.6, 8.39], [-0.88, 7.41, 8.39], [-4.19, 9.0, 8.23], [-1.99, 6.0, 8.26], [-3.1, 6.0, 9.71], [-3.32, 8.99, 9.89], [-1.0, 7.51, 11.25], [-5.24, 4.49, 11.25], [-4.19, 6.0, 11.21], [-2.09, 9.0, 11.27], [-3.18, 8.99, 12.73], [-3.18, 6.0, 12.73], [-5.3, 4.5, 14.23], [-1.06, 7.49, 14.23], [-4.24, 8.99, 14.23], [-2.12, 6.0, 14.23], [-3.18, 6.0, 15.73], [-3.18, 8.99, 15.73], [-1.06, 7.49, 17.23], [-5.3, 4.5, 17.23], [-4.24, 6.0, 17.23], [-2.12, 8.99, 17.23], [-3.18, 8.99, 18.73], [-3.18, 6.0, 18.73], [-5.3, 4.5, 20.22], [-1.06, 7.49, 20.22], [-4.24, 8.99, 20.22], [-2.12, 6.0, 20.22], [-3.18, 6.0, 21.72], [-3.18, 8.99, 21.72], [-1.06, 7.49, 23.22], [-5.3, 4.5, 23.22], [-4.24, 6.0, 23.22], [-2.12, 8.99, 23.22], [-3.18, 8.99, 24.72], [-3.18, 6.0, 24.72], [-5.29, 4.53, 26.14], [-0.98, 7.5, 26.17], [-4.32, 9.03, 26.15], [-1.99, 5.97, 26.12], [-3.17, 6.11, 27.49], [-3.16, 9.02, 27.56], [-1.05, 7.52, 28.88], [-5.26, 4.57, 28.78], [-4.36, 6.2, 28.85], [-2.02, 9.05, 28.94], [-6.92, 5.67, 30.3], [1.82, 3.0, 7.58], [-5.12, 10.59, 8.39], [-5.12, 7.41, 8.39], [0.05, 3.0, 8.23], [-6.23, 6.0, 8.26], [-7.34, 6.0, 9.71], [0.92, 3.0, 9.89], [-5.24, 7.51, 11.25], [-5.24, 10.48, 11.25], [-8.43, 6.0, 11.21], [-6.33, 9.0, 11.27], [1.06, 3.0, 12.73], [-7.42, 6.0, 12.73], [3.18, 4.5, 14.23], [-5.3, 7.49, 14.23], [-0.0, 3.0, 14.23], [-6.36, 6.0, 14.23], [-7.42, 6.0, 15.73], [1.06, 3.0, 15.73], [-5.3, 7.49, 17.23], [3.18, 4.5, 17.23], [0.0, 0.0, 17.23], [2.12, 3.0, 17.23], [1.06, 3.0, 18.73], [-7.42, 6.0, 18.73], [3.18, 4.5, 20.22], [-5.3, 7.49, 20.22], [-0.0, 3.0, 20.22], [-6.36, 6.0, 20.22], [-7.42, 6.0, 21.72], [1.06, 3.0, 21.72], [-5.3, 7.49, 23.22], [3.18, 4.5, 23.22], [0.0, 0.0, 23.22], [2.12, 3.0, 23.22], [1.06, 3.0, 24.72], [-7.42, 6.0, 24.72], [3.12, 4.55, 26.19], [-5.34, 7.52, 26.14], [0.05, 2.94, 26.26], [-6.39, 6.02, 26.22], [-7.49, 5.99, 27.7], [0.97, 3.02, 27.86], [-5.51, 7.62, 29.05], [3.12, 4.43, 29.18], [-4.23, 11.9, 29.27], [1.93, 3.08, 29.4], [1.7, 5.92, 30.43], [-2.42, 3.0, 7.58], [-0.88, 4.6, 8.39], [-0.88, 1.41, 8.39], [-4.19, 3.0, 8.23], [2.24, 6.0, 8.26], [1.14, 6.0, 9.71], [-3.32, 3.0, 9.89], [-1.0, 1.52, 11.25], [-1.0, 4.49, 11.25], [0.05, 6.0, 11.21], [-2.09, 3.0, 11.27], [-3.18, 3.0, 12.73], [1.06, 6.0, 12.73], [-1.06, 4.5, 14.23], [-1.06, 1.5, 14.23], [-4.24, 3.0, 14.23], [2.12, 6.0, 14.23], [1.06, 6.0, 15.73], [-3.18, 3.0, 15.73], [-1.06, 1.5, 17.23], [-1.06, 4.5, 17.23], [-0.0, 6.0, 17.23], [-2.12, 3.0, 17.23], [-3.18, 3.0, 18.73], [1.06, 6.0, 18.73], [-1.06, 4.5, 20.22], [-1.06, 1.5, 20.22], [-4.24, 3.0, 20.22], [2.12, 6.0, 20.22], [1.06, 6.0, 21.72], [-3.18, 3.0, 21.72], [-1.06, 1.5, 23.22], [-1.06, 4.5, 23.22], [-0.0, 6.0, 23.22], [-2.12, 3.0, 23.22], [-3.18, 3.0, 24.72], [1.06, 6.0, 24.72], [-0.99, 4.44, 26.24], [-1.06, 1.47, 26.28], [-4.21, 3.03, 26.22], [2.04, 6.02, 26.27], [1.0, 5.97, 27.81], [-3.2, 2.95, 27.76], [-1.06, 1.41, 29.12], [-1.23, 4.48, 29.02], [-0.08, 5.95, 29.35], [-2.19, 2.88, 29.32], [-3.17, 5.78, 30.33], [1.38, 4.69, 48.42], [-2.29, 5.03, 48.11], [-5.47, 7.28, 47.9], [-2.82, 7.65, 47.14], [0.83, 2.82, 46.45], [-0.08, 5.71, 46.32], [-4.82, 6.82, 45.18], [-2.1, 7.14, 44.58], [-5.5, 9.55, 44.7], [-0.62, 3.85, 44.32], [1.34, 2.46, 42.54], [-4.87, 6.87, 42.21], [1.22, 4.78, 41.02], [-4.99, 9.2, 40.68], [-2.93, 7.76, 39.02], [-6.57, 8.06, 38.52], [-1.44, 4.46, 38.46], [1.25, 4.79, 37.96], [-3.53, 5.92, 37.0], [-4.36, 8.73, 36.81], [-0.66, 3.87, 35.85], [2.03, 4.23, 35.33], [-1.31, 6.58, 35.32], [-4.95, 6.92, 34.81], [-2.87, 5.55, 33.12], [-0.64, 3.89, 32.61], [-3.13, 7.96, 31.75], [-0.83, 6.36, 31.32], [-0.74, 1.69, 48.42], [-0.17, 8.03, 48.11], [-3.35, 10.28, 47.9], [-4.94, 4.66, 47.14], [2.95, 5.82, 46.45], [-2.2, 2.72, 46.32], [-2.7, 9.82, 45.18], [-4.22, 4.14, 44.58], [-7.62, 6.55, 44.7], [1.5, 6.85, 44.32], [3.46, 5.45, 42.54], [-2.75, 9.87, 42.21], [-0.9, 1.79, 41.02], [-7.11, 6.2, 40.68], [-5.05, 4.77, 39.02], [-4.45, 11.05, 38.52], [0.68, 7.45, 38.46], [-0.87, 1.79, 37.96], [-1.41, 8.92, 37.0], [-6.48, 5.73, 36.81], [1.48, 6.9, 35.86], [-0.06, 1.23, 35.34], [-3.44, 3.62, 35.27], [-2.85, 9.9, 34.81], [-0.81, 8.38, 33.17], [1.57, 6.89, 32.76], [-5.19, 4.77, 31.82], [-2.93, 3.19, 31.19]], "relaxed_positions_A": [[-2.42, 9.0, 7.58], [-5.12, 4.6, 8.39], [-0.88, 7.41, 8.39], [-4.19, 9.0, 8.23], [-1.99, 6.0, 8.26], [-3.1, 6.0, 9.71], [-3.32, 8.99, 9.89], [-1.0, 7.51, 11.25], [-5.24, 4.49, 11.25], [-4.19, 6.0, 11.21], [-2.09, 9.0, 11.27], [-3.18, 8.99, 12.73], [-3.18, 6.0, 12.73], [-5.3, 4.5, 14.23], [-1.06, 7.49, 14.23], [-4.24, 8.99, 14.23], [-2.12, 6.0, 14.23], [-3.18, 6.0, 15.73], [-3.18, 8.99, 15.73], [-1.06, 7.49, 17.23], [-5.3, 4.5, 17.23], [-4.24, 6.0, 17.23], [-2.12, 8.99, 17.23], [-3.18, 8.99, 18.73], [-3.18, 6.0, 18.73], [-5.3, 4.5, 20.22], [-1.06, 7.49, 20.22], [-4.24, 8.99, 20.22], [-2.12, 6.0, 20.22], [-3.18, 6.0, 21.72], [-3.18, 8.99, 21.72], [-1.06, 7.49, 23.22], [-5.3, 4.5, 23.22], [-4.24, 6.0, 23.22], [-2.12, 8.99, 23.22], [-3.18, 8.99, 24.72], [-3.18, 6.0, 24.72], [-5.3, 4.53, 26.13], [-0.98, 7.5, 26.16], [-4.34, 9.05, 26.13], [-1.97, 5.95, 26.1], [-3.15, 6.08, 27.49], [-3.16, 9.03, 27.54], [-1.04, 7.55, 28.91], [-5.26, 4.57, 28.76], [-4.35, 6.19, 28.84], [-2.02, 9.06, 28.91], [-6.93, 5.63, 30.35], [1.82, 3.0, 7.58], [-5.12, 10.59, 8.39], [-5.12, 7.41, 8.39], [0.05, 3.0, 8.23], [-6.23, 6.0, 8.26], [-7.34, 6.0, 9.71], [0.92, 3.0, 9.89], [-5.24, 7.51, 11.25], [-5.24, 10.48, 11.25], [-8.43, 6.0, 11.21], [-6.33, 9.0, 11.27], [1.06, 3.0, 12.73], [-7.42, 6.0, 12.73], [3.18, 4.5, 14.23], [-5.3, 7.49, 14.23], [0.0, 3.0, 14.23], [-6.36, 6.0, 14.23], [-7.42, 6.0, 15.73], [1.06, 3.0, 15.73], [-5.3, 7.49, 17.23], [3.18, 4.5, 17.23], [0.0, 0.0, 17.23], [2.12, 3.0, 17.23], [1.06, 3.0, 18.73], [-7.42, 6.0, 18.73], [3.18, 4.5, 20.22], [-5.3, 7.49, 20.22], [0.0, 3.0, 20.22], [-6.36, 6.0, 20.22], [-7.42, 6.0, 21.72], [1.06, 3.0, 21.72], [-5.3, 7.49, 23.22], [3.18, 4.5, 23.22], [0.0, 0.0, 23.22], [2.12, 3.0, 23.22], [1.06, 3.0, 24.72], [-7.42, 6.0, 24.72], [3.11, 4.57, 26.2], [-5.35, 7.53, 26.15], [0.07, 2.92, 26.28], [-6.39, 6.02, 26.22], [-7.47, 6.0, 27.72], [1.01, 3.06, 27.87], [-5.47, 7.65, 29.04], [3.12, 4.52, 29.23], [-4.22, 11.96, 29.3], [1.98, 3.12, 29.39], [1.66, 6.03, 30.46], [-2.42, 3.0, 7.58], [-0.88, 4.6, 8.39], [-0.88, 1.41, 8.39], [-4.19, 3.0, 8.23], [2.24, 6.0, 8.26], [1.14, 6.0, 9.71], [-3.32, 3.0, 9.89], [-1.0, 1.52, 11.25], [-1.0, 4.49, 11.25], [0.05, 6.0, 11.21], [-2.09, 3.0, 11.27], [-3.18, 3.0, 12.73], [1.06, 6.0, 12.73], [-1.06, 4.5, 14.23], [-1.06, 1.5, 14.23], [-4.24, 3.0, 14.23], [2.12, 6.0, 14.23], [1.06, 6.0, 15.73], [-3.18, 3.0, 15.73], [-1.06, 1.5, 17.23], [-1.06, 4.5, 17.23], [0.0, 6.0, 17.23], [-2.12, 3.0, 17.23], [-3.18, 3.0, 18.73], [1.06, 6.0, 18.73], [-1.06, 4.5, 20.22], [-1.06, 1.5, 20.22], [-4.24, 3.0, 20.22], [2.12, 6.0, 20.22], [1.06, 6.0, 21.72], [-3.18, 3.0, 21.72], [-1.06, 1.5, 23.22], [-1.06, 4.5, 23.22], [0.0, 6.0, 23.22], [-2.12, 3.0, 23.22], [-3.18, 3.0, 24.72], [1.06, 6.0, 24.72], [-0.98, 4.42, 26.27], [-1.07, 1.48, 26.3], [-4.21, 3.03, 26.21], [2.02, 6.04, 26.29], [1.0, 5.97, 27.84], [-3.21, 2.97, 27.76], [-1.05, 1.47, 29.19], [-1.26, 4.51, 29.11], [-0.09, 5.98, 29.37], [-2.22, 2.9, 29.32], [-3.23, 5.74, 30.38], [1.39, 4.63, 48.48], [-2.28, 4.97, 48.17], [-5.46, 7.23, 47.96], [-2.8, 7.6, 47.2], [0.85, 2.77, 46.51], [-0.07, 5.66, 46.37], [-4.81, 6.77, 45.24], [-2.08, 7.09, 44.64], [-5.49, 9.49, 44.76], [-0.61, 3.79, 44.38], [1.35, 2.4, 42.6], [-4.86, 6.81, 42.27], [1.23, 4.73, 41.08], [-4.98, 9.15, 40.74], [-2.92, 7.71, 39.08], [-6.56, 8.0, 38.58], [-1.43, 4.4, 38.52], [1.26, 4.74, 38.02], [-3.52, 5.87, 37.06], [-4.35, 8.68, 36.87], [-0.63, 3.79, 35.93], [2.05, 4.16, 35.4], [-1.29, 6.51, 35.38], [-4.93, 6.86, 34.87], [-2.91, 5.56, 33.16], [-0.67, 3.88, 32.65], [-3.16, 7.95, 31.72], [-0.87, 6.35, 31.36], [-0.73, 1.64, 48.48], [-0.16, 7.97, 48.17], [-3.34, 10.23, 47.96], [-4.92, 4.6, 47.2], [2.97, 5.77, 46.51], [-2.19, 2.66, 46.37], [-2.69, 9.77, 45.24], [-4.2, 4.09, 44.64], [-7.61, 6.5, 44.76], [1.51, 6.79, 44.38], [3.47, 5.4, 42.6], [-2.74, 9.81, 42.27], [-0.89, 1.73, 41.08], [-7.1, 6.15, 40.74], [-5.04, 4.71, 39.08], [-4.44, 11.0, 38.58], [0.69, 7.4, 38.52], [-0.86, 1.74, 38.02], [-1.4, 8.87, 37.06], [-6.47, 5.68, 36.87], [1.52, 6.83, 35.93], [-0.04, 1.16, 35.41], [-3.42, 3.56, 35.31], [-2.83, 9.83, 34.88], [-0.89, 8.35, 33.23], [1.52, 6.91, 32.8], [-5.22, 4.73, 31.86], [-2.93, 3.18, 31.22]], "largest_force_eV_per_A": 0.041}, "notes_on_the_results": {"warnings": ["Cu₂O's bare levels, and so the dipole, are those of its partly filled plane, and may be far from a real surface's. So may the line-up, where the crystals hardly bond.", "Alone, the slab of Cu₂O has rearranged, moving an atom of Cu by 2.7 Å. Its bare levels are that slab's, and the work is measured against it.", "The method joins the film to the table's slab again only where under 0.5 J/m² of work is left, so this joined cell is the search's own, and may not be the lowest. A lower one would have a higher work, and could have another line-up and dipole.", "The comparison with measurements had each search's own bare slabs and joined cell, so it doesn't test a work that is found this way."], "why_null": "Values of bare_ionisation_energy_eV, bare_electron_affinity_eV and interface_dipole_eV that aren't known to be sound are left out."}, "run_times": ["structure search with the learned potential PET-MAD and D3 (200 atoms): 769 s on 16 vCPUs (AMD EPYC).", "r²SCAN+rVV10 potentials and edges of a bulk crystal in our DFT code (6 atoms): 6 s on 16 vCPUs (AMD EPYC).", "HSE06 band edges of a bulk crystal in our DFT code (6 atoms): 9 s on 16 vCPUs (AMD EPYC).", "r²SCAN+rVV10 relaxation of a slab in our DFT code, 5 runs (56 to 200 atoms): 93 to 2,318 s each on 16 vCPUs (Intel Xeon).", "r²SCAN+rVV10 single point of a slab in our DFT code, 2 runs (200 atoms): 405 to 719 s each on 60 vCPUs (AMD EPYC, Intel Xeon).", "r²SCAN+rVV10 single point of a slab in our DFT code, 3 runs (56 to 144 atoms): 115 to 310 s each on 16 vCPUs (Intel Xeon).", "r²SCAN+rVV10 single point of the table's slab in our DFT code (144 atoms): 333 s on 16 vCPUs (AMD EPYC).", "HSE06 band edges of Cu₂O, at listed points and over the zone, in our DFT code (6 atoms): 9 s on 16 vCPUs (AMD EPYC)."]}